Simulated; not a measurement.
{"film": "amorphous InGaZnO₄ of low density (5.53 g/cm³)", "defect": "one H in an oxygen vacancy", "series": "Single H atoms in oxygen vacancies in amorphous InGaZnO₄ of low density (5.53 g/cm³), from site to site", "method": "Plane-wave PAW DFT in our DFT code, at the one k-point (¼, ¼, ¼) and at the film's own fixed lattice. r²SCAN found the structures, with the middle of a smooth cutoff at 330 eV in the searches and then at 540 eV. HSE06, DD-PBE0 and HISS are single points at those structures, at 510 eV. DD-PBE0 has 1/ε∞ = 0.292 of exact exchange, by the film's calculated ε∞, and HISS is a double range-separated hybrid. An even number of electrons was relaxed without spin, and then tested for a lower magnetic state in r²SCAN, but in the hybrids only at saddles with a narrow gap. \"HSE06, relaxed\" is no single point, but has each structure converged again in HSE06. At each charge DFT relaxed starting structures about the site, and for a full shell that stayed there a learned potential proposed more. The lowest form at the site was taken, which needn't be the lowest in the cell. Where hops were searched, it then settled, step by step, into any lower minimum that it reaches with its electrons kept, either over less than 0.2 eV or, if that minimum is no hop away, by a way no higher than its lowest hop. Values are for the settled form unless they say otherwise. Only forms with the H on metal were searched, and a hydroxyl beside trapped electrons may lie lower. Further electrons count as the defect's if a metal within 4.2 Å of the H has a good share of them, so their trap may be a new bond beside it. Some starts at −1 moved metals or an O by 1 to 3 Å to make room for one, and how fast such a form arises is unknown. The learned potential followed up only the first round of those starts, and only where that gave a new or lower form. A hop moves an O or H by over 1.5 Å to another site, or changes what an H is bonded to. It keeps any trapped electrons at every minimum and saddle on its way, and in r²SCAN has a barrier back of at least 0.15 eV. Its barrier is r²SCAN's highest saddle over the start, with no zero-point energy or correction for images. Where it has several, those within 0.1 eV of that one were tested too, and some lower ones, as where its prefactor is large. Its rate adds the waiting time over any of them that lengthens the wait by a quarter or more in some method. An untested one may still be the slowest. A rate is along that one way, and counts no time in any minimum but the start. A hop's end may fall further. A single hop may be undone, so these aren't the activation energies of diffusion. Climbing-image nudged elastic bands (NEBs) ran towards the likeliest neighbouring minima. A saddle was sought at each hump, and any that converged was relaxed down both sides, until saddles, or NEBs with no hump, joined the two ends, or a few rounds had run. The lowest hops found are given, with each sort of end in turn. Rates are from harmonic transition-state theory with quantum modes and no thermal expansion, times Skodje and Truhlar's tunnelling factor for a parabolic barrier. A prefactor is one saddle's rate divided by exp(−barrier/kT), so it includes the zero-point energy, which the barrier leaves out. Every method's rate has r²SCAN's prefactor, in which any other mode within 15 cm⁻¹ of zero counts as 15. The modes are the whole cell's, at the lower cutoff. Structures and charges are r²SCAN's. In, Ga and Zn count as bonded to O within 2.65, 2.35 and 2.5 Å, and to H within 2.45, 2.2 and 2.25. A bond to O is broken or made if it passes that by 0.15 Å on both sides. Coordinates are in Å from the O, the vacant site, the H or the middle of two H.", "film's_making": "The film is modelled by 8 cubic, periodic and stoichiometric cells of 168 atoms, with no surface and no hydrogen of their own. A learned potential cooled each from a melt, at 10 K/ps from 1,900 to 700 K, in a swollen box that it then released, which left it less dense, with wider voids. r²SCAN relaxed the cells to zero pressure, though a cube keeps a shear stress of about 1 GPa, and aged them: it put a vacancy (neutral, and +2) or a proton at each O, or a hydride beside each metal atom, relaxed, undid that and relaxed again, and kept any form that was over 0.04 eV lower with no O–O or metal–metal bond. A wider search can still find lower ones. A sputtered or ALD film isn't made so, and its structure may differ.", "known_errors": "At 34 sites r²SCAN's search was repeated with twice the effort and another seed. Of their 50 lowest barriers, 37 stayed within 0.05 eV. The rest moved by a median of 24%, and three several-fold, mostly as the defect began in another form. At the full cutoff and with opposite finite differences, 12 hops' r²SCAN prefactors moved by 0.08 of a decade (root mean square; 20%), but the harmonic approximation itself wasn't tested. Converged again in cells eight times as large, in r²SCAN at the lower cutoff, 61 barriers moved by 0.10 eV (root mean square; 12% of their mean), and most where the defect rearranges the film widely. Nine more had saddles whose filled level lay over r²SCAN's conduction edge or within 0.3 eV of it, and at least four of those ionised. Even with their electrons kept at the defect, the nine fell by 25% on average (17% in HSE06 at those structures), and two by over 75%. At the same structures, 31 r²SCAN barriers differed in VASP by 0.05 eV (root mean square; 6%). Against the RPA at the same structures, 36 barriers of defects with H were on average 12% lower in r²SCAN, and 7 to 8% in HSE06 and DD-PBE0, while HISS's scattered by 12%. For 24 of bare vacancies, the root mean square difference was 5% in HSE06 and DD-PBE0, 10% in r²SCAN and 14% in HISS.", "lab_check": "We found no measured barrier or rate that is known to be this defect's, so these values are unchecked. Models of films' anneals and transistors' drift that were built on like calculations have missed their tests against measurements.", "cell": {"atoms": "In24 Ga24 Zn24 O96", "side_Å": 13.09, "film's_density_g/cm³": 5.53}, "site": "cell 5, site 166 (GaZn3), an O that was chosen at random, apart from its cell's others", "charges": [{"charge": "+1", "start": {"vacant_O_site_in_the_perfect_film": {"its_metals_(and_how_many_O_each_has)": "Ga at 1.91 Å (5 O), Zn at 2.01 Å (4 O), Zn at 2.03 Å (4 O), Zn at 2.19 Å (5 O)", "Bader_charge_e": -1.29, "electron's_potential_energy_over_the_mean_at_O_eV": -0.23}, "hydrogen_is": "H on metal", "hydrogen": [{"nearest_O_Å": 2.641, "its_metals": "Ga at 1.72 Å (4 O), Zn at 1.78 Å (3 O)", "Bader_charge_e": -0.45}]}, "search": "36 relaxations at neighbouring places, 37 NEBs and 45 saddles", "hops": [{"hop": "H moves among the metals", "saddles_on_the_way": 1, "H_moves_Å": [2.05], "film's_change": {"furthest_move": "Zn by 0.82 Å", "move_over_0.5_Å": "3 Zn", "bonds_broken": "1 Zn–O"}, "saddle": {"its_unstable_mode_moves_most": "H", "hydrogen": [{"nearest_O_Å": 2.532, "its_metals": "Zn at 1.83 Å (3 O), Zn at 1.92 Å (3 O), Ga at 2.13 Å (4 O)", "Bader_charge_e": -0.48}], "atoms_within_3.5_Å_of_the_moving_H_xyz": "H 0.00 0.00 0.00; Zn 0.20 -1.38 -1.18; Zn -1.69 -0.13 0.90; Ga 1.21 0.56 1.66; O -0.43 -0.06 2.50; O 0.76 -2.59 0.21; O -2.12 1.70 0.31; Zn -0.66 2.86 0.87; O 1.97 -1.44 -1.96; O -0.98 -1.35 -2.75; O 0.61 2.29 2.19; O 2.89 1.18 0.82; O 2.31 -0.68 2.49", "imaginary_wavenumber_cm⁻¹": 230}, "end": {"hydrogen_is": "H on metal", "hydrogen": [{"nearest_O_Å": 2.624, "its_metals": "Zn at 1.62 Å (3 O), Zn at 1.71 Å (3 O)", "Bader_charge_e": -0.44}]}, "end_over_the_start_eV": {"r²SCAN": 0.44, "HSE06": 0.42, "DD-PBE0": 0.41, "HISS": 0.36, "HSE06, relaxed": 0.42}, "barrier_eV": {"r²SCAN": 0.66, "HSE06": 0.65, "DD-PBE0": 0.66, "HISS": 0.68, "HSE06, relaxed": 0.64}, "barrier's_range_across_methods": {"eV": 0.03, "percent_of_their_mean": 5}, "zero-point_change_eV": -0.07, "rates": {"100 °C": {"prefactor_THz": 76.0, "log10_of_the_rate_per_second": {"r²SCAN": 5.0, "HSE06": 5.1, "DD-PBE0": 5.0, "HISS": 4.8, "HSE06, relaxed": 5.2}, "range_in_decades": 0.4, "H's_rate_over_D's": 1.6}, "250 °C": {"prefactor_THz": 54.0, "log10_of_the_rate_per_second": {"r²SCAN": 7.4, "HSE06": 7.5, "DD-PBE0": 7.4, "HISS": 7.2, "HSE06, relaxed": 7.5}, "range_in_decades": 0.3, "H's_rate_over_D's": 1.4}, "400 °C": {"prefactor_THz": 46.0, "log10_of_the_rate_per_second": {"r²SCAN": 8.7, "HSE06": 8.8, "DD-PBE0": 8.7, "HISS": 8.6, "HSE06, relaxed": 8.9}, "range_in_decades": 0.2, "H's_rate_over_D's": 1.3}}}, {"hop": "from H on metal to a hydroxyl", "saddles_on_the_way": 1, "H_moves_Å": [2.19], "film's_change": {"furthest_move": "O by 0.62 Å", "move_over_0.5_Å": "1 O", "bonds_broken": "1 Zn–O"}, "saddle": {"its_unstable_mode_moves_most": "H", "hydrogen": [{"nearest_O_Å": 1.396, "next_O_Å": 2.84, "between_those_O_Å": 3.36, "nearest_O's_metals": "Zn at 1.93 Å (4 O), Zn at 2.04 Å (4 O), Zn at 2.20 Å (5 O)", "its_metals": "Ga at 1.93 Å (4 O), Zn at 2.05 Å (3 O)", "Bader_charge_e": -0.02}], "atoms_within_3.5_Å_of_the_moving_H_xyz": "H 0.00 0.00 0.00; O -0.16 -0.16 -1.38; Ga 0.71 -0.23 1.77; Zn -0.74 1.68 0.91; Zn 1.04 1.31 -1.73; Zn -0.03 -2.17 -1.09; O -2.59 0.95 0.66; O 2.67 0.46 1.18; O -1.06 -0.81 2.68; O 0.29 1.45 2.69; Zn -2.69 -0.72 1.54; O 0.34 -3.31 0.43; O 2.17 2.60 -0.73; Zn -1.53 -0.28 -3.09", "imaginary_wavenumber_cm⁻¹": 1296}, "end": {"hydrogen_is": "a hydroxyl", "hydrogen": [{"nearest_O_Å": 0.968, "next_O_Å": 2.4, "between_those_O_Å": 2.73, "nearest_O's_metals": "Zn at 1.99 Å (4 O), Zn at 2.00 Å (5 O), Ga at 2.27 Å (5 O)", "Bader_charge_e": 0.56}], "trapped_electrons": {"of_the_highest_filled_level": "Zn with 2 O has 22% (and gains 0.61 e), Ga with 4 O has 15% (and gains 0.47 e)", "closest_of_those_metals": "Zn–Ga at 2.47 Å, against 2.71 in the perfect film"}}, "end_over_the_start_eV": {"r²SCAN": 0.16, "HSE06": 0.15, "DD-PBE0": 0.2, "HISS": 0.31, "HSE06, relaxed": 0.14}, "barrier_eV": {"r²SCAN": 1.19, "HSE06": 1.3, "DD-PBE0": 1.4, "HISS": 1.63, "HSE06, relaxed": 1.29}, "barrier's_range_across_methods": {"eV": 0.45, "percent_of_their_mean": 33}, "zero-point_change_eV": -0.15, "rates": {"100 °C": {"prefactor_THz": 18000.0, "log10_of_the_rate_per_second": {"r²SCAN": 0.2, "HSE06": -1.3, "DD-PBE0": -2.7, "HISS": -5.8, "HSE06, relaxed": -1.1}, "range_in_decades": 6.0, "H's_rate_over_D's": 4.6}, "250 °C": {"prefactor_THz": 3900.0, "log10_of_the_rate_per_second": {"r²SCAN": 4.2, "HSE06": 3.1, "DD-PBE0": 2.1, "HISS": -0.1, "HSE06, relaxed": 3.2}, "range_in_decades": 4.3, "H's_rate_over_D's": 2.3}, "400 °C": {"prefactor_THz": 2200.0, "log10_of_the_rate_per_second": {"r²SCAN": 6.5, "HSE06": 5.6, "DD-PBE0": 4.8, "HISS": 3.1, "HSE06, relaxed": 5.7}, "range_in_decades": 3.3, "H's_rate_over_D's": 1.9}}, "notes": ["Its prefactor is unusually large, as the modes are much softer at the saddle. The harmonic rate may be too high."]}, {"hop": "from H on metal to a hydroxyl", "saddles_on_the_way": 1, "H_moves_Å": [2.76], "film's_change": {"furthest_move": "O by 0.64 Å", "move_over_0.5_Å": "1 O", "bonds_broken": "1 Ga–O"}, "saddle": {"its_unstable_mode_moves_most": "H", "hydrogen": [{"nearest_O_Å": 1.453, "its_metals": "Ga at 1.68 Å (3 O)", "Bader_charge_e": 0.02}], "atoms_within_3.5_Å_of_the_moving_H_xyz": "H 0.00 0.00 0.00; O 1.38 0.34 0.29; Ga -1.03 -0.55 1.21; Ga 1.98 -1.11 1.31; O 0.31 -1.43 2.21; Ga 1.68 2.14 0.09; O -1.27 1.29 2.10; Zn -0.39 1.38 -2.56; O 0.56 2.57 -1.32; Zn -2.32 1.82 0.57; Zn 0.71 -3.19 -0.56; O 1.33 0.37 -3.15; O -2.69 -0.91 2.01; O 2.27 -2.62 0.31", "imaginary_wavenumber_cm⁻¹": 1175}, "end": {"hydrogen_is": "a hydroxyl", "hydrogen": [{"nearest_O_Å": 0.97, "next_O_Å": 2.36, "between_those_O_Å": 3.25, "nearest_O's_metals": "Ga at 1.92 Å (4 O), Ga at 1.97 Å (4 O)", "Bader_charge_e": 0.6}], "trapped_electrons": {"of_the_highest_filled_level": "Ga with 3 O has 26% (and gains 0.74 e), Zn with 3 O has 17% (and gains 0.39 e)", "closest_of_those_metals": "Ga–Zn at 2.42 Å, against 2.71 in the perfect film"}}, "end_over_the_start_eV": {"r²SCAN": 0.47, "HSE06": 0.48, "DD-PBE0": 0.54, "HISS": 0.67, "HSE06, relaxed": 0.47}, "barrier_eV": {"r²SCAN": 1.31, "HSE06": 1.44, "DD-PBE0": 1.51, "HISS": 1.67, "HSE06, relaxed": 1.44}, "barrier's_range_across_methods": {"eV": 0.36, "percent_of_their_mean": 24}, "zero-point_change_eV": -0.08, "rates": {"100 °C": {"prefactor_THz": 870.0, "log10_of_the_rate_per_second": {"r²SCAN": -2.8, "HSE06": -4.5, "DD-PBE0": -5.5, "HISS": -7.6, "HSE06, relaxed": -4.5}, "range_in_decades": 4.9, "H's_rate_over_D's": 3.0}, "250 °C": {"prefactor_THz": 340.0, "log10_of_the_rate_per_second": {"r²SCAN": 1.9, "HSE06": 0.7, "DD-PBE0": 0.0, "HISS": -1.6, "HSE06, relaxed": 0.7}, "range_in_decades": 3.5, "H's_rate_over_D's": 1.9}, "400 °C": {"prefactor_THz": 240.0, "log10_of_the_rate_per_second": {"r²SCAN": 4.6, "HSE06": 3.6, "DD-PBE0": 3.1, "HISS": 1.9, "HSE06, relaxed": 3.6}, "range_in_decades": 2.7, "H's_rate_over_D's": 1.7}}}]}], "note_on_the_runs": "A run of rough relaxations has up to four, with the time of all and the steps of the longest.", "run_times": ["rough r²SCAN relaxations of a search, in our DFT code, 9 runs (168 atoms): 424 to 660 s each on 8 vCPUs (AMD EPYC, Intel Xeon).", "rough r²SCAN bands, with their saddles and descents, in our DFT code, 37 runs (168 atoms): 175 to 2,111 s each on 8 vCPUs (AMD EPYC, Intel Xeon).", "r²SCAN saddle search and single point, in our DFT code, 3 runs (168 atoms): 275 to 420 s each on 8 vCPUs (AMD EPYC, Intel Xeon).", "single points in HSE06, DD-PBE0, HISS, with the search for lower states, in our DFT code, 5 runs (168 atoms): 41 to 122 s each on one H200.", "HSE06 saddle search and single point, in our DFT code, 3 runs (168 atoms): 27 to 38 s each on one H200.", "r²SCAN relaxation and single point, in our DFT code, 3 runs (168 atoms): 251 to 325 s each on 8 vCPUs (AMD EPYC).", "HSE06 relaxation and single point, in our DFT code, 3 runs (168 atoms): 20 to 25 s each on one H200.", "the whole cell's rough r²SCAN force constants, by finite differences, in our DFT code, 4 runs (168 atoms): 164 to 172 s each on one H200.", "single points in HSE06, DD-PBE0, HISS, with the search for lower states, in our DFT code (168 atoms): 45 s on one H100."]}